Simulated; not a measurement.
{"formula": "La5Pt2As", "space_group": "I4/mcm", "property": "orbital make-up of the electronic states", "method": {"name": "r²SCAN, with Löwdin's projections of the states", "program": "our DFT code", "known_error": "In our tests on 61 crystals, our DFT code and VASP agreed within 0.05 eV on a centre and 1 point on a share nine times in ten, but another choice of orbitals often changes a share by 10 to 60% of itself, and typically moves a centre by 0.1 eV, or by 0.3 for an early metal's d and 0.7 for a metal's p."}, "notes": ["Our DFT code projects the states on free atoms' orbitals, made orthogonal by Löwdin's method, and our own script averages over energy, so counts and shares are approximate.", "A shell's centre is the mean energy of the middle 80% of its filled states, over all its element's atoms, and its marks are the means around their 10% and 90% points. Its count includes its share of the bonds, so a formally empty shell has one too.", "Energies are from the Fermi level, and states are counted down to −12 eV, or −17 for La 5d, As 4s and As 4p. A shell may have gaps between its marks, so its centre is a mean and needn't be a level. Weight in a distant band can pull a mark far out, and the centre too.", "Densities of states are of both spins, and are converged to about 5%, except beside narrow peaks and in dips. Those at the Fermi level are averaged over about 0.1 eV, so beside a steep edge they take in its tail.", "The rest of the states lies in shells that aren't named, such as most elements' outer s, or in no orbital, as between the atoms. Most metals' empty p shells aren't projected on, so their neighbours' counts and shares take in part of that weight.", "The d shell of La is wide enough to take in part of the neighbours' states, so its weight in the filled states and at the Fermi level can be too high.", "The f shell of La is empty in the free atom, so its count is mixed in from other states, and its weight in the filled states and at the Fermi level depends much on the projection.", "These states are calculated without spin–orbit coupling, which would split Pt 5d."], "structure": {"cell": {"a": 8.256, "c": 13.227}, "sites": [["La", "4c", 0, 0, 0], ["La", "16l", 0.1608, 0.6608, 0.142], ["Pt", "8h", 0.3638, 0.8638, 0], ["As", "4a", 0, 0, 0.25]], "relaxed_in": "r²SCAN", "starting_structure": "a guess, made by putting other elements into a structure that a learned potential had relaxed, and scaling its cell"}, "values": {"filled_shells": {"La 5d": {"electrons_per_atom": 2.1, "centre_eV": -2.11, "lower_mark_eV": -4.4, "upper_mark_eV": -0.3}, "La 4f": {"electrons_per_atom": 0.2, "centre_eV": -2.01, "lower_mark_eV": -4.1, "upper_mark_eV": -0.2}, "Pt 5d": {"electrons_per_atom": 8.8, "centre_eV": -3.71, "lower_mark_eV": -4.3, "upper_mark_eV": -3.0}, "As 4s": {"electrons_per_atom": 1.6, "centre_eV": -10.77, "lower_mark_eV": -10.9, "upper_mark_eV": -10.4}, "As 4p": {"electrons_per_atom": 3.8, "centre_eV": -2.83, "lower_mark_eV": -3.7, "upper_mark_eV": -2.0}}, "states_at_the_fermi_level_per_eV_per_atom": 0.7, "mean_states_per_eV_per_atom_in_ranges_from_the_fermi_level": {"−1.5 to 0 eV": 0.66, "−0.3 to 0 eV": 0.69, "0 to 0.3 eV": 1.09, "0 to 1.5 eV": 1.43}, "shares_at_the_fermi_level_percent": {"La 5d": 69, "La 4f": 9, "Pt 5d": 5, "As 4p": 2, "the rest": 15}, "states_at_the_fermi_level_per_eV_per_atom_of_its_element": {"La 5d": 0.78, "La 4f": 0.097, "Pt 5d": 0.13, "As 4s": 0.023, "As 4p": 0.12}}, "ground_state": {"method": "r²SCAN", "program": "our DFT code", "energy_above_hull_meV_per_atom": 86, "magnetic_order": "none"}, "notes_on_the_results": {"notes": ["Within 1.5 eV of the Fermi level the density of states, per eV and atom and averaged over about 0.1 eV, is highest (1.98) at the upper end of that range. Within 1.5 eV of the Fermi level it is lowest (0.055) at the lower end of that range."]}, "run_times": {"this_property": ["Our DFT code, r²SCAN single point with density of states (16 atoms, 6×6×6 k-mesh, 10×10×10 k-mesh for the density of states): 72 s on 16 vCPUs (Intel Xeon)."]}}